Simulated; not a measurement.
{"material": "R-3c Fe₂O₃(0001) on P-3m1 GeSb₄Te₇(0001)", "family": "junctions of semiconductors and insulators", "design": {"substrate": "GeSb4Te7", "film": "Fe2O3", "fit": 1}, "method": "Our DFT code. r²SCAN+rVV10 with PAW at 480 eV and a dipole correction, on two stoichiometric slabs that meet at one interface, in vacuum. A metal's slab is about 12 Å thick, and another's about 18 to 22 Å, or less in the densest crystals. The learned potential PET-MAD, with D3, thins the strained film, relaxes each slab's far face, and searches the placings of a few stored endings. It moves a magnetic metal, and some other magnets, only as a whole, and those thin as a usual metal does. For up to three pairs of endings, DFT then relaxes up to 6 Å on each side of the interface, with the rest of the film rigid, and the same atoms of each slab alone. The values are those of the pair with the highest work of separation less the cost of its two cuts, which is the potential's less what the bare slabs gain in DFT. Band edges are the unstrained bulk crystals' in HSE06, plus spin–orbit shifts from r²SCAN in VASP where an element is as heavy as Cu (in a magnet, only with Se, Br, Te or I). They are lined up by the atoms' potentials in each slab's middle, and followed to the interface along any field there. Where a metal's carriers enter r²SCAN's own bands, they are read just behind the relaxed atoms. The crystals were relaxed once beforehand in VASP's r²SCAN+rVV10, and PET-MAD ranked their faces.", "check_against_measurements": {"summary": "The valence offsets were compared with published measurements on 103 pairs, whatever face was measured, and the conduction offsets on 40, many of them derived from measured gaps. They were 0.91 and 0.93 eV off (root mean square). Half of the valence offsets were within 0.38 eV, but 19 missed by over 1 eV, and the worst by 3.9 eV. Sorted afterwards, those with a face that is said to be made neutral by a partly filled plane, or with a warning of a field, did no better than predicting no change, and those with a gap of over 6 eV were about 1.2 eV off. The work and the dipole are unchecked. About a fifth of the library was added after this comparison: most of its magnets, ordered alloys and semimetals, every crystal of over 24 atoms, and those with Pr, Nd or a noble gas.", "properties": {"valence offset": {"bar": "missed, with a mean error in a change of 0.92 eV, against a bar of 0.35 and 1.76 for predicting no change", "least_change_taken_as_resolved": "0.95 eV"}, "conduction offset": {"bar": "missed, with a mean error in a change of 0.70 eV, against a bar of 0.35 and 1.42 for predicting no change", "least_change_taken_as_resolved": "0.95 eV"}}}, "known_limit": "Our DFT code often warns that a k-mesh, which is shifted off Γ, lacks the crystal's symmetry. For 107 bulk crystals with that warning, the HSE06 gaps were within 0.1 eV of VASP's. Its effect on the slabs is untested.", "no_result": "The band edges of bulk GeSb₄Te₇ couldn't be calculated, so no DFT was run on the interface. The electrons did not reach self-consistency.", "run_times": ["r²SCAN+rVV10 potentials and edges of a bulk crystal in our DFT code, 2 runs (10 to 12 atoms): 8 to 17 s each on 16 vCPUs (AMD EPYC).", "HSE06 band edges of a bulk crystal in our DFT code, 2 runs (10 to 12 atoms): 16 to 36 s each on 16 vCPUs (AMD EPYC).", "a step, with no result: 393 s on 16 vCPUs (AMD EPYC).", "structure search with the learned potential PET-MAD and D3 (198 atoms): 482 s on 16 vCPUs (AMD EPYC)."]}